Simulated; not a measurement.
{"formula": "La2Si2O7", "space_group": "P1", "property": "phonon spectrum", "method": {"name": "harmonic phonons by finite displacements in r²SCAN", "program": "The DFT code for the forces and phonopy 4.13 for the interpolation, with our own scripts for the force constants and sums", "known_error": "In our tests of r²SCAN on insulators without moments, the highest optical frequency at Γ, without any longitudinal shift, was typically 1.3% from the measured one (91 crystals) and the entropy at 298 K 1.2% (62), with nine in ten within about 6 and 4%, but one soft polar mode was 30% too low."}, "notes": ["The force constants are from frozen waves at 8 distinct wavevectors, on a superlattice that is at least 13 Å across.", "The LO–TO splitting is from Born charges and ε∞ found by perturbation theory with r²SCAN.", "The optical frequencies at Γ are without the shift of the longitudinal modes.", "The sums over the modes are given whether or not the crystal survives to each temperature, and leave out anharmonicity and thermal expansion.", "An instability between the calculated wavevectors could be missed, as could a weak one to a uniform strain.", "The Debye temperature is that of a Debye spectrum with the same mean frequency, and can lie far from the usual one, which rests on the sound waves.", "The dispersion's lines are in the reciprocal axes of the conventional cell, and run from Γ up to the wave that doubles the primitive cell. A point with * is interpolated, which is least sure for the lowest branches, and can make a real mode imaginary. At ζ = 0 the longitudinal modes have their shift for that direction.", "Wavevectors q are in the reciprocal axes of the conventional cell.", "The remaining notes are on the crystal's structure and ground state.", "The gap in r²SCAN is typically 20 to 30% too narrow, by our tests."], "caution": "The crystal's structure or ground state is in some doubt; see the notes after the results.", "values": {"has_imaginary_modes": false, "highest_frequency_cm-1": 1059, "optical_frequencies_at_gamma_cm-1": [51, 71, 90, 102, 107, 121, 126, 140, 143, 160, 167, 175, 183, 189, 194, 206, 208, 212, 214, 220, 225, 236, 245, 247, 263, 273, 278, 282, 323, 330, 352, 363, 383, 398, 414, 423, 435, 460, 480, 482, 493, 509, 518, 524, 532, 539, 563, 659, 699, 814, 818, 832, 846, 880, 885, 898, 909, 933, 941, 947, 964, 982, 1002], "highest_longitudinal_frequency_at_gamma_cm-1": 1059, "frequencies_at_zone_boundary_cm-1": {"q = (0, 1/2, 0)": [52, 62, 69, 84, 88, 95, 103, 126, 129, 136, 139, 147, 157, 160, 173, 181, 192, 195, 205, 215, 217, 223, 227, 231, 242, 247, 251, 254, 264, 274, 288, 323, 333, 353, 362, 390, 397, 408, 429, 448, 468, 476, 486, 503, 512, 519, 529, 535, 549, 564, 656, 703, 814, 829, 835, 864, 878, 892, 905, 917, 947, 952, 959, 971, 985, 1007], "q = (1/2, 0, 0)": [52, 62, 65, 69, 85, 107, 114, 120, 126, 142, 144, 147, 163, 166, 181, 185, 188, 192, 203, 210, 214, 221, 223, 237, 242, 253, 256, 268, 272, 282, 290, 318, 346, 351, 360, 392, 393, 406, 423, 436, 452, 472, 482, 500, 510, 520, 529, 541, 554, 566, 663, 702, 821, 826, 845, 855, 866, 889, 902, 911, 928, 944, 947, 990, 993, 1053], "q = (0, 0, 1/2)": [53, 62, 68, 82, 86, 94, 112, 123, 135, 141, 144, 153, 163, 170, 182, 186, 189, 194, 207, 214, 221, 222, 225, 231, 239, 246, 252, 262, 267, 286, 291, 320, 323, 361, 365, 388, 395, 401, 429, 442, 466, 476, 486, 498, 513, 522, 527, 532, 540, 561, 663, 704, 813, 828, 835, 848, 887, 898, 908, 915, 942, 952, 955, 966, 990, 1024], "q = (0, 1/2, 1/2)": [60, 64, 75, 78, 94, 99, 103, 122, 132, 138, 147, 150, 167, 176, 181, 184, 190, 201, 206, 209, 214, 225, 229, 236, 238, 240, 258, 264, 271, 280, 295, 309, 337, 354, 364, 377, 392, 406, 428, 442, 452, 477, 492, 497, 509, 517, 527, 535, 549, 563, 658, 714, 811, 821, 836, 863, 883, 895, 905, 920, 936, 948, 961, 972, 980, 1037], "q = (1/2, 1/2, 0)": [66, 76, 82, 88, 106, 107, 119, 126, 132, 140, 141, 149, 160, 176, 176, 181, 192, 198, 206, 212, 214, 225, 228, 235, 243, 245, 253, 258, 276, 279, 294, 324, 330, 341, 354, 376, 394, 408, 431, 444, 462, 473, 479, 491, 508, 521, 531, 543, 555, 561, 659, 703, 820, 826, 838, 850, 882, 895, 904, 914, 939, 942, 952, 978, 1006, 1022], "q = (1/2, 0, 1/2)": [72, 79, 81, 95, 108, 110, 124, 134, 136, 141, 149, 153, 160, 172, 180, 181, 192, 199, 206, 212, 216, 226, 229, 238, 243, 253, 255, 265, 271, 284, 310, 315, 326, 348, 354, 381, 387, 396, 427, 440, 458, 469, 488, 497, 510, 518, 534, 538, 544, 562, 662, 704, 817, 827, 843, 852, 878, 894, 903, 914, 931, 938, 957, 980, 1008, 1032], "q = (1/2, 1/2, 1/2)": [75, 83, 88, 91, 102, 109, 113, 117, 137, 141, 150, 159, 164, 171, 179, 190, 194, 202, 205, 208, 215, 224, 234, 236, 242, 255, 261, 266, 271, 291, 298, 306, 336, 351, 357, 374, 388, 396, 427, 437, 451, 472, 481, 492, 507, 518, 533, 539, 556, 560, 660, 711, 815, 822, 840, 858, 882, 892, 900, 909, 928, 951, 957, 981, 998, 1043]}, "dispersion_cm-1": {"(ζ, 0, 0)": {"ζ = 0": [0, 0, 0, 53, 71, 91, 102, 107, 121, 126, 141, 143, 160, 167, 176, 189, 192, 199, 206, 210, 212, 217, 225, 232, 236, 246, 262, 270, 277, 281, 310, 326, 336, 352, 364, 383, 398, 414, 424, 441, 460, 482, 489, 496, 518, 520, 529, 536, 539, 567, 661, 701, 816, 827, 841, 849, 881, 887, 898, 910, 934, 942, 953, 981, 994, 1051], "ζ = 1/4*": [34, 38, 60, 75, 85, 88, 106, 116, 120, 130, 140, 144, 163, 169, 179, 188, 190, 195, 204, 209, 215, 219, 226, 233, 238, 246, 260, 270, 273, 285, 300, 321, 339, 352, 364, 386, 397, 411, 423, 437, 457, 475, 484, 499, 511, 522, 529, 538, 549, 566, 662, 702, 818, 827, 843, 851, 874, 888, 901, 910, 931, 944, 950, 985, 994, 1052], "ζ = 1/2": [52, 62, 65, 69, 85, 107, 114, 120, 126, 142, 144, 147, 163, 166, 181, 185, 188, 192, 203, 210, 214, 221, 223, 237, 242, 253, 256, 268, 272, 282, 290, 318, 346, 351, 360, 392, 393, 406, 423, 436, 452, 472, 482, 500, 510, 520, 529, 541, 554, 566, 663, 702, 821, 826, 845, 855, 866, 889, 902, 911, 928, 944, 947, 990, 993, 1053]}, "(0, ζ, 0)": {"ζ = 0": [0, 0, 0, 52, 71, 90, 103, 109, 125, 130, 142, 146, 162, 173, 178, 183, 191, 202, 207, 208, 214, 215, 222, 235, 243, 247, 250, 272, 273, 282, 286, 324, 330, 352, 365, 383, 398, 417, 428, 454, 462, 480, 487, 507, 518, 524, 525, 532, 541, 563, 662, 701, 815, 828, 835, 864, 884, 888, 909, 912, 937, 945, 953, 982, 990, 1011], "ζ = 1/4*": [36, 40, 65, 74, 83, 90, 100, 114, 122, 131, 139, 152, 162, 166, 177, 182, 190, 199, 208, 212, 217, 219, 223, 232, 239, 245, 252, 265, 270, 274, 288, 323, 331, 354, 363, 392, 395, 408, 430, 449, 467, 477, 490, 505, 512, 519, 530, 536, 546, 562, 659, 702, 814, 829, 835, 864, 881, 890, 907, 914, 942, 947, 956, 976, 989, 1009], "ζ = 1/2": [52, 62, 69, 84, 88, 95, 103, 126, 129, 136, 139, 147, 157, 160, 173, 181, 192, 195, 205, 215, 217, 223, 227, 231, 242, 247, 251, 254, 264, 274, 288, 323, 333, 353, 362, 390, 397, 408, 429, 448, 468, 476, 486, 503, 512, 519, 529, 535, 549, 564, 656, 703, 814, 829, 835, 864, 878, 892, 905, 917, 947, 952, 959, 971, 985, 1007]}, "(0, 0, ζ)": {"ζ = 0": [0, 0, 0, 51, 72, 91, 103, 108, 124, 127, 141, 146, 160, 167, 177, 186, 194, 194, 207, 209, 214, 220, 225, 236, 241, 245, 261, 272, 277, 279, 301, 323, 330, 352, 366, 383, 400, 423, 423, 444, 460, 480, 483, 501, 509, 519, 524, 539, 540, 564, 663, 704, 815, 826, 835, 850, 880, 892, 906, 917, 941, 946, 963, 977, 983, 1025], "ζ = 1/4*": [36, 43, 57, 72, 87, 92, 102, 114, 123, 132, 142, 157, 160, 165, 178, 186, 193, 194, 208, 212, 216, 219, 227, 231, 241, 249, 259, 264, 274, 283, 294, 321, 327, 354, 365, 387, 397, 411, 431, 440, 467, 474, 486, 498, 511, 519, 526, 537, 539, 562, 663, 704, 814, 828, 835, 849, 884, 895, 906, 916, 941, 947, 960, 972, 986, 1025], "ζ = 1/2": [53, 62, 68, 82, 86, 94, 112, 123, 135, 141, 144, 153, 163, 170, 182, 186, 189, 194, 207, 214, 221, 222, 225, 231, 239, 246, 252, 262, 267, 286, 291, 320, 323, 361, 365, 388, 395, 401, 429, 442, 466, 476, 486, 498, 513, 522, 527, 532, 540, 561, 663, 704, 813, 828, 835, 848, 887, 898, 908, 915, 942, 952, 955, 966, 990, 1024]}}, "density_of_states": {"bin_width_cm-1": 100, "percent_of_modes": [8, 19, 19, 10, 10, 9, 2, 1, 9, 10, 2]}, "mean_frequency_cm-1": 427, "mean_frequency_by_element_cm-1": {"La": 136, "Si": 579, "O": 467}, "debye_temperature_of_the_mean_frequency_K": 819, "widest_gap_cm-1": 97, "branch_groups": [{"branches": 35, "range_cm-1": [0, 367], "kinetic_energy_percent": {"O": 55, "La": 34, "Si": 11}}, {"branches": 15, "range_cm-1": [374, 568], "kinetic_energy_percent": {"O": 81, "Si": 18}}, {"branches": 1, "range_cm-1": [656, 667], "kinetic_energy_percent": {"Si": 57, "O": 43}}, {"branches": 1, "range_cm-1": [699, 714], "kinetic_energy_percent": {"O": 67, "Si": 33}}, {"branches": 8, "range_cm-1": [811, 920], "kinetic_energy_percent": {"O": 75, "Si": 25}}, {"branches": 6, "range_cm-1": [927, 1059], "kinetic_energy_percent": {"O": 59, "Si": 41}}], "zero_point_energy_meV_per_atom": 79.4, "vibrational_free_energy_meV_per_atom": {"50 K": 79, "100 K": 78, "200 K": 69, "298 K": 53, "600 K": -28, "1000 K": -189}, "vibrational_entropy_J_per_K_mol_atoms": {"50 K": 1.3, "100 K": 4.8, "200 K": 12.2, "298 K": 18.4, "600 K": 32.5, "1000 K": 44.3}, "isochoric_heat_capacity_J_per_K_mol_atoms": {"50 K": 2.9, "100 K": 7.6, "200 K": 13.8, "298 K": 17.5, "600 K": 22.2, "1000 K": 23.9}, "isochoric_specific_heat_at_298_K_J_per_g_K": 0.431, "mean_on_site_force_constant_N_per_m": {"La": 197, "Si": 710, "O": 275}, "rms_displacement_along_one_axis_at_298_K_Å": {"La": 0.074, "Si": 0.066, "O": 0.089}, "rms_displacement_along_one_axis_at_0_K_Å": {"La": 0.033, "Si": 0.041, "O": 0.058}, "rms_displacement_by_axis_at_298_K_Å": {"La": {"a": 0.073, "b": 0.076, "c": 0.077}, "Si": {"a": 0.065, "b": 0.066, "c": 0.067}, "O": {"a": 0.088, "b": 0.088, "c": 0.09}}}, "structure": {"cell": {"a": 6.768, "b": 6.952, "c": 6.988, "alpha": 63.68, "beta": 88.03, "gamma": 88.82}, "sites": [["La", "1a", 0, 0, 0], ["La", "1a", 0.0624, 0.5271, 0.481], ["La", "1a", 0.3081, 0.003, 0.4921], ["La", "1a", 0.5745, 0.4412, 0.8538], ["Si", "1a", 0.1111, 0.4818, 0.9661], ["Si", "1a", 0.4614, 0.8725, 0.0539], ["Si", "1a", 0.5766, 0.4371, 0.3561], ["Si", "1a", 0.8082, 0.0183, 0.497], ["O", "1a", 0.0267, 0.6077, 0.0987], ["O", "1a", 0.2397, 0.6227, 0.7421], ["O", "1a", 0.2565, 0.2794, 0.0967], ["O", "1a", 0.3138, 0.9631, 0.857], ["O", "1a", 0.3205, 0.8202, 0.2652], ["O", "1a", 0.3667, 0.3552, 0.4779], ["O", "1a", 0.5556, 0.6257, 0.107], ["O", "1a", 0.6385, 0.0407, 0.01], ["O", "1a", 0.6437, 0.8488, 0.6441], ["O", "1a", 0.6755, 0.2317, 0.3233], ["O", "1a", 0.7085, 0.5079, 0.4982], ["O", "1a", 0.9316, 0.3906, 0.874], ["O", "1a", 0.9541, 0.9165, 0.3747], ["O", "1a", 0.9636, 0.1155, 0.6073]], "relaxed_in": "r²SCAN", "starting_structure": "a guess, made by putting other elements into another crystal's structure, and relaxing or resizing it with learned potentials"}, "ground_state": {"method": "r²SCAN", "program": "dft", "energy_above_hull_meV_per_atom": 18, "magnetic_order": "none"}, "notes_on_the_results": {"notes": ["The zone's boundary is listed only where a wave doubles the cell. The softest mode there has 78% of its kinetic energy on La and 16% on O. La moves furthest.", "The remaining notes are on the crystal's structure and ground state.", "The crystal lies 18 meV per atom above another structure of this formula, in space group P4_1."]}, "run_times": {"this_property": ["r²SCAN single point, 595 runs: from 8 s (22 atoms, 4×4×4 k-mesh) to 47 s (44 atoms, 32 k-points) on 16 vCPUs (AMD EPYC), summing to 4.1 h.", "r²SCAN DFPT permittivity and Born charges with their ground state (22 atoms, 36 k-points, further k-points of its own for the field's response): 20 s on 16 vCPUs (AMD EPYC).", "phonopy, phonon spectrum and thermal properties from given force constants (22 atoms): 30 s on 4 vCPUs (Intel Xeon).", "phonopy, phonon density of states from given force constants (22 atoms): 11 s on 4 vCPUs (Intel Xeon).", "phonopy, phonon dispersion from given force constants (22 atoms): 1 s on 4 vCPUs (Intel Xeon).", "Together these used 66 vCPU-hours."]}}